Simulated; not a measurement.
{"series": "Grain boundaries in RhAl (CsCl type): symmetric tilt about [11-2]", "what_changes": "the tilt angle, which is 0° on (1-10)", "about": "These values are gathered from the members' own records, and the series may have further members that aren't given here. A pair of members is compared in the methods that have both. The methods disagree on it if two put it in opposite orders, each by more than any stated margin, and it's otherwise too close to tell if one is within that margin. Signs are counted likewise. A percentage is null where the mean size is within the margin. Agreement between methods doesn't show that they're right.", "quantities": [{"quantity": "the boundary's energy, in J/m²", "methods_and_checks": [{"for": ["23.1°, Σ75 (7-51)[11-2] symmetric tilt boundary", "27.5°, Σ53 (6-41)[11-2] symmetric tilt boundary", "44.4°, Σ21 (4-21)[11-2] symmetric tilt boundary", "52.2°, Σ31 (7-32)[11-2] symmetric tilt boundary", "63.0°, Σ11 (113)[1-10] symmetric tilt boundary", "72.6°, Σ77 (8-23)[11-2] symmetric tilt boundary", "85.1°, Σ59 (7-13)[11-2] symmetric tilt boundary", "101.5°, Σ5 (210)[001] symmetric tilt boundary", "117.0°, Σ33 (714)[11-2] symmetric tilt boundary", "135.6°, Σ7 (321)[-111] symmetric tilt boundary", "143.8°, Σ83 (735)[11-2] symmetric tilt boundary", "149.6°, Σ29 (423)[11-2] symmetric tilt boundary", "156.9°, Σ25 (534)[11-2] symmetric tilt boundary", "161.4°, Σ77 (645)[11-2] symmetric tilt boundary"], "about": "DFT at 0 K in the DFT code, on the lowest form that a search with potentials found, but for any that was set aside. r²SCAN relaxed it, and PBEsol and RPBE are single points, scaled to their own bulk volumes. The boundary has the crystal's own composition. The parted faces keep the boundary's repeat, with no larger reconstruction, and may keep part of the boundary. A larger repeat or a further search may find a weaker cut. Our energies of conducting compounds' boundaries have no lab check, as we found no usable measurement."}, {"for": ["180°, Σ3 (111)[1-10] symmetric tilt boundary"], "about": "DFT at 0 K in the DFT code, on the lowest form that a search with potentials found, but for any that was set aside. r²SCAN relaxed it, and PBEsol and RPBE are single points, scaled to their own bulk volumes. The boundary has the crystal's own composition. The parted faces keep the boundary's repeat, or a small multiple of it, with no larger reconstruction, and may keep part of the boundary. A larger repeat or a further search may find a weaker cut. Our energies of conducting compounds' boundaries have no lab check, as we found no usable measurement."}], "members": [{"member": "23.1°, Σ75 (7-51)[11-2] symmetric tilt boundary", "r²SCAN": 1.647, "PBEsol": 1.609, "RPBE": 1.396}, {"member": "27.5°, Σ53 (6-41)[11-2] symmetric tilt boundary", "r²SCAN": 1.688, "PBEsol": 1.65, "RPBE": 1.43}, {"member": "44.4°, Σ21 (4-21)[11-2] symmetric tilt boundary", "r²SCAN": 1.694, "PBEsol": 1.65, "RPBE": 1.442}, {"member": "52.2°, Σ31 (7-32)[11-2] symmetric tilt boundary", "r²SCAN": 1.636, "PBEsol": 1.596, "RPBE": 1.385}, {"member": "63.0°, Σ11 (113)[1-10] symmetric tilt boundary", "r²SCAN": 1.49, "PBEsol": 1.437, "RPBE": 1.27}, {"member": "72.6°, Σ77 (8-23)[11-2] symmetric tilt boundary", "r²SCAN": 1.677, "PBEsol": 1.635, "RPBE": 1.43}, {"member": "85.1°, Σ59 (7-13)[11-2] symmetric tilt boundary", "r²SCAN": 1.704, "PBEsol": 1.668, "RPBE": 1.451}, {"member": "101.5°, Σ5 (210)[001] symmetric tilt boundary", "r²SCAN": 1.694, "PBEsol": 1.654, "RPBE": 1.451}, {"member": "117.0°, Σ33 (714)[11-2] symmetric tilt boundary", "r²SCAN": 1.673, "PBEsol": 1.627, "RPBE": 1.414}, {"member": "135.6°, Σ7 (321)[-111] symmetric tilt boundary", "r²SCAN": 1.341, "PBEsol": 1.293, "RPBE": 1.119}, {"member": "143.8°, Σ83 (735)[11-2] symmetric tilt boundary", "r²SCAN": 1.594, "PBEsol": 1.556, "RPBE": 1.346}, {"member": "149.6°, Σ29 (423)[11-2] symmetric tilt boundary", "r²SCAN": 1.609, "PBEsol": 1.579, "RPBE": 1.364}, {"member": "156.9°, Σ25 (534)[11-2] symmetric tilt boundary", "r²SCAN": 1.637, "PBEsol": 1.585, "RPBE": 1.381}, {"member": "161.4°, Σ77 (645)[11-2] symmetric tilt boundary", "r²SCAN": 1.726, "PBEsol": 1.692, "RPBE": 1.47}, {"member": "180°, Σ3 (111)[1-10] symmetric tilt boundary", "r²SCAN": 1.666, "PBEsol": 1.71, "RPBE": 1.452}], "agreement": {"margin": 0.02, "all methods": {"on_each_member's_sign": {"agree": 15, "disagree": 0}, "on_each_pair's_order": {"agree": 77, "disagree": 4, "too_close_to_tell": 24}}, "PBEsol against r²SCAN": {"on_each_member's_sign": {"agree": 15, "disagree": 0}, "on_each_pair's_order": {"agree": 79, "disagree": 4, "too_close_to_tell": 22}, "mean_difference": -0.0357, "mean_absolute_difference_as_percent_of_the_mean_size": 2.5, "mean_absolute_difference_in_changes_between_members_as_percent_of_their_mean_size": 18.7}, "RPBE against r²SCAN": {"on_each_member's_sign": {"agree": 15, "disagree": 0}, "on_each_pair's_order": {"agree": 78, "disagree": 1, "too_close_to_tell": 26}, "mean_difference": -0.245, "mean_absolute_difference_as_percent_of_the_mean_size": 15.0, "mean_absolute_difference_in_changes_between_members_as_percent_of_their_mean_size": 15.8}}}, {"quantity": "the work of separation, in J/m²", "methods_and_checks": [{"for": ["23.1°, Σ75 (7-51)[11-2] symmetric tilt boundary", "27.5°, Σ53 (6-41)[11-2] symmetric tilt boundary", "44.4°, Σ21 (4-21)[11-2] symmetric tilt boundary", "52.2°, Σ31 (7-32)[11-2] symmetric tilt boundary", "63.0°, Σ11 (113)[1-10] symmetric tilt boundary", "72.6°, Σ77 (8-23)[11-2] symmetric tilt boundary", "85.1°, Σ59 (7-13)[11-2] symmetric tilt boundary", "101.5°, Σ5 (210)[001] symmetric tilt boundary", "117.0°, Σ33 (714)[11-2] symmetric tilt boundary", "135.6°, Σ7 (321)[-111] symmetric tilt boundary", "143.8°, Σ83 (735)[11-2] symmetric tilt boundary", "149.6°, Σ29 (423)[11-2] symmetric tilt boundary", "156.9°, Σ25 (534)[11-2] symmetric tilt boundary", "161.4°, Σ77 (645)[11-2] symmetric tilt boundary"], "about": "DFT at 0 K in the DFT code, on the lowest form that a search with potentials found, but for any that was set aside. r²SCAN relaxed it, and PBEsol and RPBE are single points, scaled to their own bulk volumes. The boundary has the crystal's own composition. The parted faces keep the boundary's repeat, with no larger reconstruction, and may keep part of the boundary. A larger repeat or a further search may find a weaker cut. Our energies of conducting compounds' boundaries have no lab check, as we found no usable measurement."}, {"for": ["180°, Σ3 (111)[1-10] symmetric tilt boundary"], "about": "DFT at 0 K in the DFT code, on the lowest form that a search with potentials found, but for any that was set aside. r²SCAN relaxed it, and PBEsol and RPBE are single points, scaled to their own bulk volumes. The boundary has the crystal's own composition. The parted faces keep the boundary's repeat, or a small multiple of it, with no larger reconstruction, and may keep part of the boundary. A larger repeat or a further search may find a weaker cut. Our energies of conducting compounds' boundaries have no lab check, as we found no usable measurement."}], "members": [{"member": "23.1°, Σ75 (7-51)[11-2] symmetric tilt boundary", "r²SCAN": 2.78, "PBEsol": 2.98, "RPBE": 2.24}, {"member": "27.5°, Σ53 (6-41)[11-2] symmetric tilt boundary", "r²SCAN": 2.82, "PBEsol": 3.01, "RPBE": 2.27}, {"member": "44.4°, Σ21 (4-21)[11-2] symmetric tilt boundary", "r²SCAN": 3.04, "PBEsol": 3.26, "RPBE": 2.46}, {"member": "52.2°, Σ31 (7-32)[11-2] symmetric tilt boundary", "r²SCAN": 3.18, "PBEsol": 3.4, "RPBE": 2.59}, {"member": "63.0°, Σ11 (113)[1-10] symmetric tilt boundary", "r²SCAN": 3.4, "PBEsol": 3.64, "RPBE": 2.78}, {"member": "72.6°, Σ77 (8-23)[11-2] symmetric tilt boundary", "r²SCAN": 3.24, "PBEsol": 3.48, "RPBE": 2.64}, {"member": "85.1°, Σ59 (7-13)[11-2] symmetric tilt boundary", "r²SCAN": 3.13, "PBEsol": 3.36, "RPBE": 2.56}, {"member": "101.5°, Σ5 (210)[001] symmetric tilt boundary", "r²SCAN": 3.05, "PBEsol": 3.28, "RPBE": 2.46}, {"member": "117.0°, Σ33 (714)[11-2] symmetric tilt boundary", "r²SCAN": 2.95, "PBEsol": 3.17, "RPBE": 2.4}, {"member": "135.6°, Σ7 (321)[-111] symmetric tilt boundary", "r²SCAN": 3.21, "PBEsol": 3.4, "RPBE": 2.61}, {"member": "143.8°, Σ83 (735)[11-2] symmetric tilt boundary", "r²SCAN": 3.05, "PBEsol": 3.24, "RPBE": 2.46}, {"member": "149.6°, Σ29 (423)[11-2] symmetric tilt boundary", "r²SCAN": 3.1, "PBEsol": 3.28, "RPBE": 2.5}, {"member": "156.9°, Σ25 (534)[11-2] symmetric tilt boundary", "r²SCAN": 3.16, "PBEsol": 3.36, "RPBE": 2.56}, {"member": "161.4°, Σ77 (645)[11-2] symmetric tilt boundary", "r²SCAN": 3.12, "PBEsol": 3.3, "RPBE": 2.51}, {"member": "180°, Σ3 (111)[1-10] symmetric tilt boundary", "r²SCAN": 3.17, "PBEsol": 3.27, "RPBE": 2.52}], "agreement": {"margin": 0.04, "all methods": {"on_each_member's_sign": {"agree": 15, "disagree": 0}, "on_each_pair's_order": {"agree": 76, "disagree": 0, "too_close_to_tell": 29}}, "PBEsol against r²SCAN": {"on_each_member's_sign": {"agree": 15, "disagree": 0}, "on_each_pair's_order": {"agree": 76, "disagree": 0, "too_close_to_tell": 29}, "mean_difference": 0.202, "mean_absolute_difference_as_percent_of_the_mean_size": 6.5, "mean_absolute_difference_in_changes_between_members_as_percent_of_their_mean_size": 20.6}, "RPBE against r²SCAN": {"on_each_member's_sign": {"agree": 15, "disagree": 0}, "on_each_pair's_order": {"agree": 83, "disagree": 0, "too_close_to_tell": 22}, "mean_difference": -0.589, "mean_absolute_difference_as_percent_of_the_mean_size": 19.1, "mean_absolute_difference_in_changes_between_members_as_percent_of_their_mean_size": 18.2}}}, {"quantity": "the excess volume, in Å³/Å²", "methods_and_checks": [{"for": ["23.1°, Σ75 (7-51)[11-2] symmetric tilt boundary", "27.5°, Σ53 (6-41)[11-2] symmetric tilt boundary", "44.4°, Σ21 (4-21)[11-2] symmetric tilt boundary", "52.2°, Σ31 (7-32)[11-2] symmetric tilt boundary", "63.0°, Σ11 (113)[1-10] symmetric tilt boundary", "72.6°, Σ77 (8-23)[11-2] symmetric tilt boundary", "85.1°, Σ59 (7-13)[11-2] symmetric tilt boundary", "101.5°, Σ5 (210)[001] symmetric tilt boundary", "117.0°, Σ33 (714)[11-2] symmetric tilt boundary", "135.6°, Σ7 (321)[-111] symmetric tilt boundary", "143.8°, Σ83 (735)[11-2] symmetric tilt boundary", "149.6°, Σ29 (423)[11-2] symmetric tilt boundary", "156.9°, Σ25 (534)[11-2] symmetric tilt boundary", "161.4°, Σ77 (645)[11-2] symmetric tilt boundary"], "about": "DFT at 0 K in the DFT code, on the lowest form that a search with potentials found, but for any that was set aside. r²SCAN relaxed it, and PBEsol and RPBE are single points, scaled to their own bulk volumes. The boundary has the crystal's own composition. The parted faces keep the boundary's repeat, with no larger reconstruction, and may keep part of the boundary. A larger repeat or a further search may find a weaker cut. Our energies of conducting compounds' boundaries have no lab check, as we found no usable measurement."}, {"for": ["180°, Σ3 (111)[1-10] symmetric tilt boundary"], "about": "DFT at 0 K in the DFT code, on the lowest form that a search with potentials found, but for any that was set aside. r²SCAN relaxed it, and PBEsol and RPBE are single points, scaled to their own bulk volumes. The boundary has the crystal's own composition. The parted faces keep the boundary's repeat, or a small multiple of it, with no larger reconstruction, and may keep part of the boundary. A larger repeat or a further search may find a weaker cut. Our energies of conducting compounds' boundaries have no lab check, as we found no usable measurement."}], "members": [{"member": "23.1°, Σ75 (7-51)[11-2] symmetric tilt boundary", "r²SCAN": 0.42}, {"member": "27.5°, Σ53 (6-41)[11-2] symmetric tilt boundary", "r²SCAN": 0.43}, {"member": "44.4°, Σ21 (4-21)[11-2] symmetric tilt boundary", "r²SCAN": 0.46}, {"member": "52.2°, Σ31 (7-32)[11-2] symmetric tilt boundary", "r²SCAN": 0.43}, {"member": "63.0°, Σ11 (113)[1-10] symmetric tilt boundary", "r²SCAN": 0.4}, {"member": "72.6°, Σ77 (8-23)[11-2] symmetric tilt boundary", "r²SCAN": 0.47}, {"member": "85.1°, Σ59 (7-13)[11-2] symmetric tilt boundary", "r²SCAN": 0.49}, {"member": "101.5°, Σ5 (210)[001] symmetric tilt boundary", "r²SCAN": 0.42}, {"member": "117.0°, Σ33 (714)[11-2] symmetric tilt boundary", "r²SCAN": 0.46}, {"member": "135.6°, Σ7 (321)[-111] symmetric tilt boundary", "r²SCAN": 0.37}, {"member": "143.8°, Σ83 (735)[11-2] symmetric tilt boundary", "r²SCAN": 0.41}, {"member": "149.6°, Σ29 (423)[11-2] symmetric tilt boundary", "r²SCAN": 0.4}, {"member": "156.9°, Σ25 (534)[11-2] symmetric tilt boundary", "r²SCAN": 0.42}, {"member": "161.4°, Σ77 (645)[11-2] symmetric tilt boundary", "r²SCAN": 0.45}, {"member": "180°, Σ3 (111)[1-10] symmetric tilt boundary", "r²SCAN": 0.4}]}]}